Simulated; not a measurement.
{"material": "F-43m BP(110) on I4₁/amd HfSiO₄(101)", "family": "junctions of semiconductors and insulators", "design": {"substrate": "HfSiO4", "film": "BP", "fit": 1}, "method": "One abrupt interface between two stoichiometric slabs in vacuum, at 0 K, with the film strained to the substrate. Indices are on the axes of each space group's standard setting. Each crystal was relaxed beforehand in r²SCAN+rVV10 in VASP. The learned potential PET-MAD ranked its faces and endings, and with D3 chose the arrangement, and but for magnetic metals and some other magnets set the film's thinning and inner displacements and each slab's far face, which DFT holds as they are. r²SCAN+rVV10 in our DFT code (PAW, 480 eV, dipole correction) relaxed up to 6 Å on each side of the interface, and the same atoms of each slab alone, for up to three pairs of endings. The values are those of the pair with the highest work of separation less the cost of its two cuts, which is the potential's less what the bare slabs gain in DFT. Band edges are those of the unstrained bulk crystals in HSE06, plus any spin–orbit shift from r²SCAN in VASP, lined up by the atoms' potentials in each slab's middle, and followed to the interface along any field there.", "check_against_measurements": {"summary": "The valence offsets were compared with published measurements on 103 pairs, whatever face was measured, and the conduction offsets on 40, many of them derived from measured gaps. They were 0.91 and 0.93 eV off (root mean square). Half of the valence offsets were within 0.38 eV, but 19 missed by over 1 eV, and the worst by 3.9 eV. Sorted afterwards, those with a face that is said to be made neutral by a partly filled plane, or with a warning of a field, did no better than predicting no change, and those with a gap of over 6 eV were about 1.2 eV off. The work and the dipole are unchecked. About a fifth of the library was added after this comparison: most of its magnets, ordered alloys and semimetals, every crystal of over 24 atoms, and those with Pr, Nd or a noble gas.", "properties": {"valence offset": {"bar": "missed, with a mean error in a change of 0.92 eV, against a bar of 0.35 and 1.76 for predicting no change", "least_change_taken_as_resolved": "0.95 eV"}, "conduction offset": {"bar": "missed, with a mean error in a change of 0.70 eV, against a bar of 0.35 and 1.42 for predicting no change", "least_change_taken_as_resolved": "0.95 eV"}}}, "known_limit": "Our DFT code often warns that a k-mesh, which is shifted off Γ, lacks the crystal's symmetry. For 107 bulk crystals with that warning, the HSE06 gaps were within 0.1 eV of VASP's. Its effect on the slabs is untested.", "warnings": ["Nothing tests how far the two crystals would react in time, or whether this interface could be grown. Other faces, endings or oxygen contents can give very different values."], "caution": "Some of these results are doubtful; see the notes after them.", "substrate": {"formula": "HfSiO4", "space_group": "I4_1/amd", "lattice_lengths_A": [6.557, 6.557, 5.963], "face": "(101)", "cells_in_the_ending": 1, "outer_planes_before_relaxing": "Hf, O₃ at 0.4 Å, SiO at 1.1 Å, SiO at 2.2 Å", "on_the_relaxed_bare_face": "each element's outermost atom lies at a depth of 0.0 Å for O, 0.2 Å for Hf and 0.8 Å for Si", "hse06_gap_eV": 7.29, "r2scan_rvv10_gap_without_spin_orbit_coupling_eV": 6.06, "spin_orbit_coupling_included": true, "bare_ionisation_energy_eV": 7.26, "bare_electron_affinity_eV": -0.03}, "film": {"formula": "BP", "space_group": "F-43m", "lattice_lengths_A": [4.527, 4.527, 4.527], "face": "(110)", "cells_in_the_ending": 1, "outer_planes_before_relaxing": "BP, BP at 1.6 Å", "on_the_relaxed_bare_face": "each element's outermost atom lies at a depth of 0.0 Å for P and 0.5 Å for B", "note": "The lattice lengths are the unstrained crystal's, and the bare levels the strained film's.", "hse06_gap_eV": 1.95, "r2scan_rvv10_gap_without_spin_orbit_coupling_eV": 1.38, "spin_orbit_coupling_included": false, "bare_ionisation_energy_eV": 6.11, "bare_electron_affinity_eV": 4.16}, "fit": "2 cells of BP(110) on 1 of HfSiO₄(101), with [1-1-2] along [1-1-1], in 29.1 Å² and 116 atoms; the film is strained by +2.4% and −2.1% in the plane and +0.4% along its normal", "values": {"valence_offset_eV": 3.4, "conduction_offset_eV": -1.94, "work_of_separation_J_per_m2": 0.82, "shortest_distance_across_A": 1.61, "interface_dipole_eV": 2.24, "alignment": "straddling (type I), with the lower conduction edge in BP and the higher valence edge in BP"}, "standard_errors": {}, "definitions": {"valence_offset_eV": "The film's valence edge less the substrate's.", "conduction_offset_eV": "The film's conduction edge less the substrate's.", "work_of_separation_J_per_m2": "The energy to part the interface into two relaxed slabs, with the film still strained.", "shortest_distance_across_A": "The shortest distance between an atom of the substrate and one of the film.", "interface_dipole_eV": "How far joining raises the film's levels against the substrate's, from where a common vacuum level puts them."}, "search": ["the learned potential PET-MAD, with D3's dispersion, relaxed 32 placings, and has a work of separation of 0.93 J/m² for this one", "HfSiO₄ ends, before relaxing and in one cell of its face, in Hf, O₃ at 0.4 Å, SiO at 1.1 Å, SiO at 2.2 Å", "BP ends, before relaxing and in one cell of its face, in BP, BP at 1.6 Å"], "other_endings": [], "bonding": "shortest distance across 1.61 Å (B–O, the film's atom first); contacts within 1.17 times their covalent radii and 0.7 Å of both atoms' shortest: B–O 3.4 per nm² at 1.61 Å, P–Hf 6.9 per nm² at 2.78–3.26 Å", "structure": {"cell_A": [[5.512, 0.0, 0.0], [1.612, 5.271, 0.0], [0.0, 0.0, 57.6]], "symbols": "Hf O O O O Si Si O O O O Hf Hf O O O O Si Si O O O O Hf Hf O O O O Si Si O O O O Hf Hf O O O O Si Si O O O O Hf Hf O O O O Si Si O O O O Hf B P B P B P B P B P B P B P B P B P B P B P B P B P B P B P B P B P B P B P B P B P B P B P B P B P B P B P B P", "substrate_atoms": 60, "positions_from_the_learned_potential_A": [[4.5, 3.33, 7.16], [3.13, 4.77, 6.99], [5.48, 1.6, 6.99], [2.88, 2.13, 7.45], [6.06, 4.49, 7.81], [0.28, 0.2, 7.73], [2.95, 2.19, 9.03], [4.29, 3.17, 9.17], [0.4, 0.3, 9.41], [1.69, 2.77, 9.84], [3.14, 0.81, 9.84], [5.82, 4.31, 10.13], [1.39, 1.03, 11.2], [5.47, 2.54, 11.55], [4.03, 4.49, 11.55], [6.78, 5.02, 11.81], [2.86, 2.11, 12.3], [4.16, 3.08, 12.32], [6.92, 5.12, 13.43], [1.1, 0.81, 13.44], [4.3, 3.18, 13.94], [4.0, 0.39, 14.22], [1.55, 3.71, 14.22], [2.55, 1.89, 14.53], [5.31, 3.93, 15.63], [2.24, 0.15, 15.94], [0.8, 2.1, 15.94], [3.55, 2.63, 16.22], [6.76, 5.0, 16.71], [0.94, 0.69, 16.73], [3.69, 2.73, 17.84], [5.0, 3.7, 17.86], [1.08, 0.8, 18.35], [2.39, 3.28, 18.63], [3.83, 1.33, 18.63], [6.45, 4.77, 18.94], [2.08, 1.54, 20.04], [6.14, 3.03, 20.35], [4.7, 4.99, 20.35], [0.33, 0.24, 20.64], [3.53, 2.61, 21.13], [4.84, 3.58, 21.15], [0.47, 0.35, 22.25], [1.77, 1.31, 22.27], [4.96, 3.65, 22.78], [4.66, 0.88, 23.03], [2.23, 4.22, 23.05], [3.23, 2.37, 23.35], [5.95, 4.4, 24.43], [2.84, 0.58, 24.66], [1.51, 2.64, 24.73], [4.28, 2.94, 25.26], [0.23, 0.34, 25.44], [1.62, 1.22, 25.48], [4.41, 3.29, 26.85], [5.67, 4.33, 26.66], [1.77, 1.27, 27.06], [3.05, 3.88, 27.48], [4.91, 2.16, 28.04], [0.14, 0.08, 27.53], [4.95, 0.07, 50.15], [2.76, 4.57, 50.61], [3.61, 5.19, 48.88], [5.46, 4.52, 48.85], [6.37, 5.2, 47.23], [2.72, 4.54, 47.25], [3.61, 5.2, 45.64], [5.47, 4.53, 45.64], [6.37, 5.2, 44.03], [2.72, 4.53, 44.03], [3.61, 5.2, 42.42], [5.47, 4.53, 42.42], [6.37, 5.2, 40.81], [2.72, 4.53, 40.81], [3.61, 5.2, 39.21], [5.47, 4.53, 39.21], [6.37, 5.2, 37.6], [2.72, 4.53, 37.6], [3.61, 5.2, 35.99], [5.47, 4.53, 35.99], [6.37, 5.2, 34.39], [2.72, 4.53, 34.39], [3.62, 5.2, 32.8], [5.48, 4.54, 32.79], [6.38, 5.2, 31.2], [2.71, 4.51, 31.19], [2.18, 0.08, 29.86], [5.54, 4.6, 29.55], [3.0, 2.7, 50.15], [4.71, 1.93, 50.61], [5.56, 2.56, 48.88], [1.89, 1.88, 48.85], [2.81, 2.56, 47.23], [4.67, 1.9, 47.25], [5.56, 2.56, 45.64], [1.91, 1.9, 45.64], [2.81, 2.56, 44.03], [4.67, 1.9, 44.03], [5.56, 2.56, 42.42], [1.91, 1.9, 42.42], [2.81, 2.56, 40.81], [4.67, 1.9, 40.81], [5.56, 2.56, 39.21], [1.91, 1.9, 39.21], [2.81, 2.56, 37.6], [4.67, 1.9, 37.6], [5.56, 2.56, 35.99], [1.91, 1.9, 35.99], [2.8, 2.56, 34.39], [4.67, 1.9, 34.37], [5.56, 2.57, 32.74], [1.91, 1.9, 32.8], [2.79, 2.56, 31.19], [4.65, 1.91, 31.11], [5.5, 2.6, 29.42], [1.86, 1.9, 29.62]], "relaxed_positions_A": [[4.5, 3.33, 7.16], [3.13, 4.77, 6.99], [5.48, 1.6, 6.99], [2.88, 2.13, 7.45], [6.06, 4.49, 7.81], [0.28, 0.2, 7.73], [2.95, 2.19, 9.03], [4.29, 3.17, 9.17], [0.4, 0.3, 9.41], [1.69, 2.77, 9.84], [3.14, 0.81, 9.84], [5.82, 4.31, 10.13], [1.39, 1.03, 11.2], [5.47, 2.54, 11.55], [4.03, 4.49, 11.55], [6.78, 5.02, 11.81], [2.86, 2.11, 12.3], [4.16, 3.08, 12.32], [6.92, 5.12, 13.43], [1.1, 0.81, 13.44], [4.3, 3.18, 13.94], [4.0, 0.39, 14.22], [1.55, 3.71, 14.22], [2.55, 1.89, 14.53], [5.31, 3.93, 15.63], [2.24, 0.15, 15.94], [0.8, 2.1, 15.94], [3.55, 2.63, 16.22], [6.76, 5.0, 16.71], [0.94, 0.69, 16.73], [3.69, 2.73, 17.84], [5.0, 3.7, 17.86], [1.08, 0.8, 18.35], [2.39, 3.28, 18.63], [3.83, 1.33, 18.63], [6.45, 4.77, 18.94], [2.08, 1.54, 20.04], [6.14, 3.03, 20.35], [4.7, 4.99, 20.35], [0.33, 0.24, 20.64], [3.53, 2.61, 21.13], [4.84, 3.58, 21.15], [0.47, 0.35, 22.25], [1.77, 1.31, 22.27], [4.96, 3.65, 22.77], [4.66, 0.88, 23.01], [2.24, 4.22, 23.04], [3.23, 2.37, 23.37], [5.95, 4.4, 24.44], [2.84, 0.58, 24.65], [1.5, 2.63, 24.7], [4.27, 2.95, 25.26], [0.22, 0.34, 25.42], [1.6, 1.21, 25.47], [4.42, 3.3, 26.87], [5.7, 4.32, 26.65], [1.74, 1.3, 27.04], [3.09, 3.96, 27.48], [4.9, 2.15, 28.03], [0.13, 0.1, 27.54], [4.93, 0.04, 50.2], [2.75, 4.54, 50.66], [3.6, 5.16, 48.93], [5.44, 4.49, 48.9], [6.36, 5.17, 47.28], [2.71, 4.5, 47.3], [3.6, 5.17, 45.69], [5.46, 4.5, 45.69], [6.35, 5.17, 44.08], [2.7, 4.5, 44.08], [3.6, 5.17, 42.47], [5.46, 4.5, 42.47], [6.35, 5.17, 40.86], [2.7, 4.5, 40.86], [3.6, 5.17, 39.26], [5.46, 4.5, 39.26], [6.35, 5.17, 37.65], [2.7, 4.5, 37.65], [3.6, 5.17, 36.04], [5.46, 4.5, 36.04], [6.36, 5.17, 34.44], [2.7, 4.5, 34.44], [3.62, 5.17, 32.85], [5.47, 4.51, 32.83], [6.38, 5.18, 31.25], [2.71, 4.48, 31.22], [2.18, 0.09, 29.92], [5.55, 4.58, 29.59], [2.98, 2.67, 50.2], [4.7, 1.9, 50.66], [5.55, 2.53, 48.93], [1.88, 1.85, 48.9], [2.79, 2.53, 47.28], [4.66, 1.87, 47.3], [5.55, 2.53, 45.69], [1.89, 1.87, 45.69], [2.79, 2.53, 44.08], [4.65, 1.87, 44.08], [5.55, 2.53, 42.47], [1.89, 1.87, 42.47], [2.79, 2.53, 40.86], [4.65, 1.87, 40.86], [5.55, 2.53, 39.26], [1.89, 1.87, 39.26], [2.79, 2.53, 37.65], [4.65, 1.87, 37.65], [5.55, 2.53, 36.04], [1.89, 1.87, 36.04], [2.79, 2.53, 34.44], [4.65, 1.87, 34.41], [5.55, 2.54, 32.79], [1.89, 1.87, 32.84], [2.78, 2.51, 31.25], [4.64, 1.89, 31.14], [5.51, 2.56, 29.47], [1.92, 1.95, 29.54]], "largest_force_eV_per_A": 0.043}, "notes_on_the_results": {"warnings": ["Alone, the slab of BP has states deep in its gap, as a face that isn't fully reconstructed does. Its bare levels, the dipole and the work may therefore be far from a real surface's, and so may the line-up where the crystals hardly bond."]}, "run_times": ["structure search with the learned potential PET-MAD and D3 (116 atoms): 305 s on 16 vCPUs (AMD EPYC).", "r²SCAN+rVV10 potentials and edges of a bulk crystal in our DFT code, 2 runs (2 to 12 atoms): 6 to 7 s each on 16 vCPUs (AMD EPYC, Intel Xeon).", "HSE06 band edges of a bulk crystal in our DFT code, 2 runs (2 to 12 atoms): 7 to 29 s each on 16 vCPUs (Intel Xeon).", "r²SCAN+rVV10 relaxation of a slab in our DFT code, 3 runs (56 to 116 atoms): 39 to 569 s each on 16 vCPUs (AMD EPYC).", "r²SCAN+rVV10 single point of a slab in our DFT code, 3 runs (56 to 116 atoms): 22 to 88 s each on 16 vCPUs (AMD EPYC, Intel Xeon)."]}